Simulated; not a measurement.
{"series": "Diffusion of S along the Σ7 (21-30)[0001] symmetric tilt boundary of metals", "what_changes": "the host", "about": "These values are gathered from the members' own records, and the series may have further members that aren't given here. A pair of members is compared in the methods that have both. The methods disagree on it if two put it in opposite orders, each by more than any stated margin, and it's otherwise too close to tell if one is within that margin. Signs are counted likewise. A percentage is null where the mean size is within the margin. Agreement between methods doesn't show that they're right.", "quantities": [{"quantity": "activation energy in the easiest direction, in eV", "methods_and_checks": [{"for": ["Co (hcp)"], "about": "Each activation energy counts from the lowest state in its own cell, so a boundary that binds the mover can have a higher one than the crystal and still carry more. H, B, C, N and O were made to travel only as interstitials. This sort missed its lab check, of activation energies in metals. Differences between guests in one metal were off by 0.41 eV, or 148% of their measured size. Differences between metals' self-diffusion were off by 0.50 eV, or 54% of their measured size. Most guests' measurements are of the triple product, which includes segregation, and were compared with the route's top over the guest in the perfect crystal. The median of three of our higher-energy boundaries stood for a polycrystal. Each was taken in its easiest direction, though a real polycrystal needs the harder ones too."}, {"for": ["Ru (hcp)"], "about": "r²SCAN forms and saddles in the DFT code, from a learned potential's search, with the other methods as single points on those structures, scaled to their own lattices. They're at 0 K, with one defect in a small periodic cell. Each activation energy counts from the lowest state in its own cell, so a boundary that binds the mover can have a higher one than the crystal and still carry more. H, B, C, N and O were made to travel only as interstitials. This sort missed its lab check, of activation energies in metals. Differences between guests in one metal were off by 0.41 eV, or 148% of their measured size. Differences between metals' self-diffusion were off by 0.50 eV, or 54% of their measured size. Most guests' measurements are of the triple product, which includes segregation, and were compared with the route's top over the guest in the perfect crystal. The median of three of our higher-energy boundaries stood for a polycrystal. Each was taken in its easiest direction, though a real polycrystal needs the harder ones too."}], "members": [{"member": "Co (hcp)"}, {"member": "Ru (hcp)", "r²SCAN": 1.24, "PBEsol": 1.37, "RPBE": 1.13}]}, {"quantity": "segregation energy of the lowest state, in eV (negative where it's bound)", "methods_and_checks": [{"for": ["Co (hcp)"], "about": "Each activation energy counts from the lowest state in its own cell, so a boundary that binds the mover can have a higher one than the crystal and still carry more. H, B, C, N and O were made to travel only as interstitials. This sort missed its lab check, of activation energies in metals. Differences between guests in one metal were off by 0.41 eV, or 148% of their measured size. Differences between metals' self-diffusion were off by 0.50 eV, or 54% of their measured size. Most guests' measurements are of the triple product, which includes segregation, and were compared with the route's top over the guest in the perfect crystal. The median of three of our higher-energy boundaries stood for a polycrystal. Each was taken in its easiest direction, though a real polycrystal needs the harder ones too."}, {"for": ["Ru (hcp)"], "about": "r²SCAN forms and saddles in the DFT code, from a learned potential's search, with the other methods as single points on those structures, scaled to their own lattices. They're at 0 K, with one defect in a small periodic cell. Each activation energy counts from the lowest state in its own cell, so a boundary that binds the mover can have a higher one than the crystal and still carry more. H, B, C, N and O were made to travel only as interstitials. This sort missed its lab check, of activation energies in metals. Differences between guests in one metal were off by 0.41 eV, or 148% of their measured size. Differences between metals' self-diffusion were off by 0.50 eV, or 54% of their measured size. Most guests' measurements are of the triple product, which includes segregation, and were compared with the route's top over the guest in the perfect crystal. The median of three of our higher-energy boundaries stood for a polycrystal. Each was taken in its easiest direction, though a real polycrystal needs the harder ones too."}], "members": [{"member": "Co (hcp)"}, {"member": "Ru (hcp)", "r²SCAN": -2.44, "PBEsol": -2.49, "RPBE": -2.24}]}, {"quantity": "activation energy in the easiest direction less the perfect crystal's, in eV", "methods_and_checks": [{"for": ["Co (hcp)"], "about": "Each activation energy counts from the lowest state in its own cell, so a boundary that binds the mover can have a higher one than the crystal and still carry more. H, B, C, N and O were made to travel only as interstitials. This sort missed its lab check, of activation energies in metals. Differences between guests in one metal were off by 0.41 eV, or 148% of their measured size. Differences between metals' self-diffusion were off by 0.50 eV, or 54% of their measured size. Most guests' measurements are of the triple product, which includes segregation, and were compared with the route's top over the guest in the perfect crystal. The median of three of our higher-energy boundaries stood for a polycrystal. Each was taken in its easiest direction, though a real polycrystal needs the harder ones too."}, {"for": ["Ru (hcp)"], "about": "r²SCAN forms and saddles in the DFT code, from a learned potential's search, with the other methods as single points on those structures, scaled to their own lattices. They're at 0 K, with one defect in a small periodic cell. Each activation energy counts from the lowest state in its own cell, so a boundary that binds the mover can have a higher one than the crystal and still carry more. H, B, C, N and O were made to travel only as interstitials. This sort missed its lab check, of activation energies in metals. Differences between guests in one metal were off by 0.41 eV, or 148% of their measured size. Differences between metals' self-diffusion were off by 0.50 eV, or 54% of their measured size. Most guests' measurements are of the triple product, which includes segregation, and were compared with the route's top over the guest in the perfect crystal. The median of three of our higher-energy boundaries stood for a polycrystal. Each was taken in its easiest direction, though a real polycrystal needs the harder ones too."}], "members": [{"member": "Co (hcp)"}, {"member": "Ru (hcp)", "r²SCAN": -1.75, "PBEsol": -1.87, "RPBE": -1.64}]}, {"quantity": "activation energy of that mover's dilute flux in the easiest direction less the perfect crystal's, in eV (with the segregation energy counted)", "methods_and_checks": [{"for": ["Co (hcp)"], "about": "Each activation energy counts from the lowest state in its own cell, so a boundary that binds the mover can have a higher one than the crystal and still carry more. H, B, C, N and O were made to travel only as interstitials. This sort missed its lab check, of activation energies in metals. Differences between guests in one metal were off by 0.41 eV, or 148% of their measured size. Differences between metals' self-diffusion were off by 0.50 eV, or 54% of their measured size. Most guests' measurements are of the triple product, which includes segregation, and were compared with the route's top over the guest in the perfect crystal. The median of three of our higher-energy boundaries stood for a polycrystal. Each was taken in its easiest direction, though a real polycrystal needs the harder ones too."}, {"for": ["Ru (hcp)"], "about": "r²SCAN forms and saddles in the DFT code, from a learned potential's search, with the other methods as single points on those structures, scaled to their own lattices. They're at 0 K, with one defect in a small periodic cell. Each activation energy counts from the lowest state in its own cell, so a boundary that binds the mover can have a higher one than the crystal and still carry more. H, B, C, N and O were made to travel only as interstitials. This sort missed its lab check, of activation energies in metals. Differences between guests in one metal were off by 0.41 eV, or 148% of their measured size. Differences between metals' self-diffusion were off by 0.50 eV, or 54% of their measured size. Most guests' measurements are of the triple product, which includes segregation, and were compared with the route's top over the guest in the perfect crystal. The median of three of our higher-energy boundaries stood for a polycrystal. Each was taken in its easiest direction, though a real polycrystal needs the harder ones too."}], "members": [{"member": "Co (hcp)"}, {"member": "Ru (hcp)", "r²SCAN": -4.2, "PBEsol": -4.36, "RPBE": -3.88}]}]}